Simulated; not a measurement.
{"property": "segregation of a dopant, solute or vacancy to a planar fault", "host": "Ge", "host_structure": "diamond-cubic", "fault": "intrinsic stacking fault on (1 1 1)", "guest": "Ga on a site of Ge, neutral, with its carrier, as in a heavily doped crystal", "series": ["Guests on sites of Ge at the intrinsic stacking fault on (1 1 1) in diamond-cubic Ge"], "definition": "A segregation energy is that of the cell with the guest at a site, less that with it at the reference, 12.7 Å from the fault's middle. A negative one means that the fault binds the guest. The record is for this charge alone, which needn't be the stable one. The dopant's carrier stays in the cell, at 2.3×10²⁰ per cm³, so a shallow one stands for a heavily doped crystal, and not for a lone neutral dopant.", "method": "r²SCAN in VASP 6.6.1, with plane waves and PAW, in a fixed periodic cell of 192 sites, in which the faults lie 26 Å apart and the guest 13.9 Å from its images. The learned potential PET-MAD, which knows no charge, relaxed 20 starts, with the guest or its neighbours pushed off each site. r²SCAN relaxed every atom, from each ideal site, shaken and without symmetry. It took the PAW files Ge and Ga_d, and our own optimiser moved the atoms. Any Bader charges are critic2's, on VASP's grid, and any moments are within the PAW spheres. The plane waves had a cutoff of 350 eV, with Gaussian smearing of 0.05 eV, and energies are taken to zero width. It was relaxed on 3×3×1 k-points, and its energy is on 5×5×2. Each final structure was run with and without spin, on the coarser mesh, unless it had closed shells and a gap of over 0.4 eV, and the lower state kept. HSE06 and PBEsol repeated the main sites as single points on r²SCAN's structures, at 350 and 350 eV. The structures were scaled by 1.004 for PBEsol, which brings the pure host to that functional's own volume. HSE06 began from r²SCAN's spin, at the one k-point (¼, ¼, ¼) and with a coarser grid for the orbitals, and its energies add r²SCAN's change from those to its own mesh and grid. There is no spin–orbit coupling, and no vibration or temperature. Neighbours are listed out to 3.00 Å, or to 1.22 times the nearest one's distance if that is more. The clean fault's and the perfect crystal's values are from smaller cells, with their own meshes and cutoffs.", "known_errors": "No segregation energy has been checked against a measurement. Wider or longer cells moved ten guests' energies by 0.003 eV (3%) on average, and at most by 0.019. A search with about three times the starts, and harder shakes, changed one of 32 cases drawn at random by over 0.01 eV: an interstitial H, by 0.08. None of those guests had a lone pair. Any checks and tests that are quoted were made in another program, our DFT code, on like cells. On 33 cases in semiconductors, the two programs' segregation energies differed on average by 0.005 eV (2%) in r²SCAN and 0.004 (2%) in HSE06, and at most by 0.04 of 1.5 eV.", "doubts": ["Some of these results are doubtful; see the notes after them."], "segregation_energy_on_the_site_nearest_the_fault's_middle_eV": {"r2SCAN": -0.035, "HSE06": -0.046, "PBEsol": -0.026}, "agreement": "The methods agree on the sign. They span 0.02, or 56% of their mean size.", "sites": [{"height_ang": -0.41, "segregation_energy_eV": {"r2SCAN": -0.035, "HSE06": -0.046, "PBEsol": -0.026}, "r2SCAN": {"without_the_guest": {"stacking": "hexagonal", "neighbours_ang": "3 Ge at 2.462, 1 Ge at 2.476"}, "neighbours_ang": "4 Ge at 2.439", "move_off_the_site_ang": 0.01, "bader_charge_e": 0.3, "segregation_on_the_coarser_mesh_eV": -0.008}}, {"height_ang": -2.89, "segregation_energy_eV": {"r2SCAN": -0.035, "HSE06": -0.042, "PBEsol": -0.028}, "r2SCAN": {"without_the_guest": {"stacking": "hexagonal", "neighbours_ang": "3 Ge at 2.460, 1 Ge at 2.476"}, "neighbours_ang": "3 Ge at 2.434, 1 Ge at 2.442", "move_off_the_site_ang": 0.0, "bader_charge_e": 0.3, "segregation_on_the_coarser_mesh_eV": -0.013}}, {"height_ang": -3.71, "segregation_energy_eV": {"r2SCAN": -0.024}, "r2SCAN": {"without_the_guest": {"stacking": "cubic", "neighbours_ang": "4 Ge at 2.460"}, "neighbours_ang": "1 Ge at 2.426, 3 Ge at 2.435", "move_off_the_site_ang": 0.0, "bader_charge_e": 0.3, "segregation_on_the_coarser_mesh_eV": -0.002}}, {"height_ang": -10.27, "segregation_energy_eV": {"r2SCAN": -0.004}, "r2SCAN": {"without_the_guest": {"stacking": "cubic", "neighbours_ang": "4 Ge at 2.459"}, "neighbours_ang": "4 Ge at 2.430", "move_off_the_site_ang": 0.0, "bader_charge_e": 0.3, "segregation_on_the_coarser_mesh_eV": -0.004}}, {"height_ang": -12.73, "role": "the reference", "stands_at_eV": 0.0, "r2SCAN": {"without_the_guest": {"stacking": "cubic", "neighbours_ang": "4 Ge at 2.459"}, "neighbours_ang": "4 Ge at 2.430", "move_off_the_site_ang": 0.0, "bader_charge_e": 0.3}}], "relaxation_volume_at_the_reference_from_the_cell's_pressure_r2SCAN_ang3": -0.1, "clean_fault_r2SCAN": {"energy_mJ_per_m2": 77.3, "expansion_along_the_normal_ang": 0.038, "volume_for_each_site_ang3": 22.94}, "perfect_crystal_r2SCAN": {"space_group": "Fd-3m (227)", "unstrained_cell_to_which_the_indices_refer": {"a_ang": 5.68, "b_ang": 5.68, "c_ang": 5.68, "alpha": 90.0, "beta": 90.0, "gamma": 90.0}, "bulk_modulus_at_fixed_shape_and_sites_GPa": 73, "unstrained_gap_on_its_own_denser_mesh_eV": 0.37}, "structures_r2SCAN": {"about": "The atoms are those nearest the guest, in Å from it, with z along the fault's normal.", "cell_ang": [[12.049, -6.957, 0.0], [0.0, 13.913, 0.0], [0.0, 0.0, 26.272]], "at_a_height_of_-0.41_ang": ["Ga 0.000 0.000 0.000", "Ge 1.986 1.148 0.829", "Ge -0.001 -2.294 0.828", "Ge -1.987 1.147 0.828", "Ge -0.001 0.001 -2.441", "Ge 1.988 -3.483 0.017", "Ge 4.011 0.020 0.016", "Ge 2.022 3.466 0.017", "Ge -1.990 -3.483 0.017", "Ge -4.012 0.021 0.016", "Ge -2.024 3.465 0.016", "Ge -0.001 -2.298 -3.304", "Ge 1.990 1.151 -3.304", "Ge -1.992 1.150 -3.304", "Ge 2.017 1.167 3.293", "Ge -0.001 -2.329 3.293", "Ge -2.018 1.166 3.293", "Ge 0.000 0.001 4.114"], "at_the_reference": ["Ga 0.000 0.000 0.000", "Ge 0.001 -0.001 2.428", "Ge 1.986 1.145 -0.808", "Ge 0.000 -2.292 -0.808", "Ge -1.986 1.146 -0.807", "Ge -2.021 1.167 -3.258", "Ge 2.022 1.166 -3.258", "Ge 0.001 -2.335 -3.257", "Ge 0.001 2.297 3.287", "Ge -2.021 3.464 -0.009", "Ge 2.022 3.464 -0.009", "Ge 4.011 0.017 -0.009", "Ge -1.990 -1.150 3.287", "Ge -1.989 -3.483 -0.009", "Ge -4.011 0.017 -0.009", "Ge 1.991 -1.150 3.288", "Ge 1.991 -3.483 -0.009"]}, "notes_on_the_results": {"doubts": ["In HSE06 a structure had a closed gap at its one k-point."]}, "run_times": ["r²SCAN relaxation of the perfect crystal, in VASP (2 atoms): 169 s on 16 vCPUs (AMD EPYC).", "r²SCAN relaxation of a fault, with single points of it and of the perfect crystal, in VASP (16 atoms): 243 s on 32 vCPUs (AMD EPYC).", "a search of a guest's sites and forms on the learned potential PET-MAD (192 atoms): 71 s on 16 vCPUs (Intel Xeon).", "r²SCAN runs of the wide cell without a guest, in VASP, 2 runs (192 atoms): 1,939 to 3,883 s each on 32 vCPUs (AMD EPYC).", "r²SCAN relaxation and single point of a guest at one site, in VASP, 5 runs (192 atoms): 11,225 to 17,094 s each on 32 vCPUs (AMD EPYC, Intel Xeon).", "HSE06 single points on r²SCAN's structures, in VASP, 3 runs (192 atoms): 2,310 to 2,872 s each on 32 vCPUs (AMD EPYC).", "PBEsol search for the perfect crystal's volume, in VASP (2 atoms): 15 s on 16 vCPUs (AMD EPYC).", "PBEsol single points on r²SCAN's structures, in VASP, 3 runs (192 atoms): 4,022 to 4,811 s each on 32 vCPUs (AMD EPYC, Intel Xeon)."]}